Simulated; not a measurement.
{"property": "energy of slip along a plane", "host": "Re", "host_structure": "hcp", "slip": "slip by 1/3[1 -1 0 0] on (0 0 0 1)", "series": ["The slip by 1/3[1 -1 0 0] on (0 0 0 1) in hcp crystals", "Slip in hcp Re"], "definition": "It's the generalised stacking-fault energy: the excess over the perfect crystal, for each unit of area, as the crystal above a plane slips on that below. Its highest value is the unstable fault energy, and isn't a dislocation's Peierls barrier. On the straight path the atoms and the cell relax only along the normal. No atom relaxes along the vector, and the plane keeps its smallest cell, so a lower route may exist.", "method": "r²SCAN, with plane waves and PAW, in a leaning periodic cell of 10 atoms with no vacuum, and one slip plane in its 22 Å. The learned potential PET-MAD mapped 77 shifts, up to 0.6 Å to either side of the straight path. It found no route over 4% lower, and r²SCAN's top fell by under 2% when it was shaken and freed sideways. The plane waves faded out smoothly about a cutoff of 420 eV, with Gaussian smearing of 0.2 eV, and energies are taken to zero width. It was relaxed on 17×17×2 k-points, and its energy is on 31×31×4. The DFT code's search for lower electronic states ran on each final structure, and included magnetic ones. PBEsol, RPBE and LDA repeated the highest points and the end as single points on r²SCAN's structures, at 330, 330 and 330 eV. The structures were scaled by 0.997 for PBEsol, 1.009 for RPBE and 0.992 for LDA, which brings the pure host to that functional's own volume. There is no spin–orbit coupling, and no vibration or temperature. Neighbours are listed out to 3.34 Å, or to 1.22 times the nearest one's distance if that is more.", "known_errors": "The energy of slip hasn't been checked against measurements. Cells half as long again moved six curves' tops by 0.3% on average. A search on a wider grid, with about four times the points, found no lower unbroken path for any of 20 curves drawn at random.", "geometry_r2SCAN": {"vector_in_the_printed_cells_ang": [0.0, 1.593, 0.0], "its_length_ang": 1.593, "gap_between_the_atomic_planes_ang": 2.23}, "straight_path": {"highest_energy_mJ_per_m2": {"r2SCAN": 662, "PBEsol": 741, "RPBE": 660, "LDA": 762}, "agreement": "The methods agree on the sign. They span 102, or 14% of their mean size.", "its_share_of_the_vector": 0.57, "steepest_slope_r2SCAN_GPa": 11.01, "curve_r2SCAN": {"share_of_the_vector": [0.1, 0.2, 0.3, 0.4, 0.5, 0.57, 0.6, 0.7, 0.8, 0.9, 1.0], "energy_mJ_per_m2": [66.7, 215, 389, 541, 639, 662, 659, 594, 454, 283, 202], "restoring_stress_GPa": [7.75, 11.01, 10.87, 8.22, 3.87, 0.03, -1.69, -7.02, -10.79, -9.1, 0.0], "expansion_along_the_normal_ang": [0.0, 0.01, 0.02, 0.03, 0.04, 0.04, 0.04, 0.04, 0.02, 0.01, 0.01], "shortest_distance_across_the_plane_ang": ["Re–Re 2.72", "Re–Re 2.72", "Re–Re 2.71", "Re–Re 2.71", "Re–Re 2.72", "Re–Re 2.72", "Re–Re 2.72", "Re–Re 2.72", "Re–Re 2.71", "Re–Re 2.70", "Re–Re 2.73"]}, "at_the_highest_point_r2SCAN": {"on_the_coarser_mesh_mJ_per_m2": 662, "nearest_inequivalent_atoms": [{"element": "Re", "height_ang": -3.33, "neighbours_ang": "3 Re at 2.684, 6 Re at 2.759, 3 Re at 2.789", "bader_charge_e": 0.02}, {"element": "Re", "height_ang": -1.17, "neighbours_ang": "3 Re at 2.684, 2 Re at 2.720, 6 Re at 2.759, 1 Re at 3.266", "bader_charge_e": -0.02}], "cell_ang": [[2.759, 0.0, 0.0], [1.379, 2.389, 0.0], [0.0, 0.908, 22.348]], "atoms_ang": ["Re 1.379 0.796 1.115", "Re 2.759 1.593 3.297", "Re 1.379 0.796 5.587", "Re 2.759 1.593 7.747", "Re 1.379 1.704 10.088", "Re 2.759 2.501 12.248", "Re 1.379 1.704 14.538", "Re 2.759 2.501 16.720", "Re 1.379 1.704 18.998", "Re 2.759 2.501 21.185"]}}, "energy_at_the_straight_path's_end_mJ_per_m2": {"r2SCAN": 202, "PBEsol": 220, "RPBE": 200, "LDA": 230}, "perfect_crystal_r2SCAN": {"space_group": "P6_3/mmc (194)", "unstrained_cell_to_which_the_indices_refer": {"a_ang": 2.759, "b_ang": 2.759, "c_ang": 4.461, "alpha": 90.0, "beta": 90.0, "gamma": 120.0}, "bulk_modulus_at_fixed_shape_and_sites_GPa": 387, "atoms": [{"element": "Re", "neighbours_ang": "6 Re at 2.741, 6 Re at 2.759", "bader_charge_e": 0.0}]}, "run_times": ["r²SCAN relaxation of the perfect crystal, in the DFT code (2 atoms): 23 s on 8 vCPUs (AMD EPYC).", "a search of paths of slip on the learned potential PET-MAD (6 atoms): 21 s on 16 vCPUs (AMD EPYC).", "r²SCAN single points of the perfect crystal, in the DFT code (10 atoms): 110 s on 8 vCPUs (AMD EPYC 9755).", "r²SCAN relaxations and single points along a slip, in the DFT code, 3 runs (10 atoms): 365 to 2,021 s each on 16 vCPUs (AMD EPYC 9755, Intel Xeon, Intel Xeon 6975P-C).", "PBEsol search for the perfect crystal's volume, in the DFT code (2 atoms): 11 s on 8 vCPUs (AMD EPYC).", "PBEsol single points on r²SCAN's structures, in the DFT code (10 atoms): 114 s on 16 vCPUs (Intel Xeon).", "RPBE search for the perfect crystal's volume, in the DFT code (2 atoms): 14 s on 8 vCPUs (AMD EPYC).", "RPBE single points on r²SCAN's structures, in the DFT code (10 atoms): 121 s on 16 vCPUs (Intel Xeon).", "LDA search for the perfect crystal's volume, in the DFT code (2 atoms): 24 s on 8 vCPUs (Intel Xeon).", "LDA single points on r²SCAN's structures, in the DFT code (10 atoms): 106 s on 16 vCPUs (Intel Xeon)."]}